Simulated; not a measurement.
{"subject": "Segregation of Ir to the Σ3 (112)[1-10] symmetric tilt boundary of Mo (bcc)", "series": ["Guests at the Σ3 (112)[1-10] symmetric tilt boundary of Mo (bcc), in which the guest changes", "Ir at the grain boundaries of Mo (bcc), in which the boundary changes", "Ir at the Σ3 (112)[1-10] symmetric tilt boundary of bcc metals, in which the host changes"], "method": "Plane-wave PAW r²SCAN, at a cutoff of 570 eV, with no spin–orbit coupling, zero-point energy or entropy. The periodic cell has 120 sites and one guest for every 0.73 nm² of the boundary, 8.9 Å from its images. Its size is fixed, and its second boundary, whose atoms are held, is 12.9 Å away. The learned potential PET-MAD proposed forms at the boundary from 18 starts. r²SCAN relaxed 3 of those forms, mostly the likeliest to be lowest. The perfect crystal, in a cell of 128 sites, was searched likewise. The starts had the guest both on sites and in holes, and an atom that it replaces goes to the perfect crystal. A guest beside a vacancy wasn't tried, and a large one may lie lower there. Relaxations ran to 0.015 eV/Å, looser than the program's default, on 6 k-points with a Gaussian smearing of 0.25 eV. Each energy is a single point on 30 k-points, at a smearing of 0.15 eV, with a search for lower electronic states, extrapolated to no smearing. In those the program solves a few k-points and interpolates to the rest, which isn't its default, and the search's trials take a coarser mesh. The other cells' meshes are about as dense. The other methods are such single points on r²SCAN's lowest structures, scaled to their own volume of Mo: PBEsol (330 eV, lengths × 0.9932) and RPBE (330 eV, lengths × 1.008). Neighbours are an element's atoms up to 1.25 times as far as its nearest. A segregation energy is a form's energy less that of the guest's lowest form in the perfect crystal, so a negative one means that the boundary binds it. Whether the guest would dissolve or precipitate isn't tested.", "known_errors": "In our tests on 14 cases in metals, twice the area moved the lowest segregation energy by 0.04 eV on average (6% of the mean size, and at most 0.20 eV), and the change in the work of separation by 0.05 eV on average (5% of the mean size, and at most 0.39 eV). Harder searches on other potentials found a form over 0.05 eV lower, in the bulk or at the boundary, in none of 40 random cases, and on the faces in 1 of 40.", "lab_check": "This sort missed its lab check, of segregation energies in metals. Differences between guests' enthalpies in one metal were off by 0.43 eV, or 139% of their measured size. The median of three of our higher-energy boundaries stood for a polycrystal. Ours is the lowest site's energy at 0 K, while a measurement is made hot, and averages over many sites.", "clean_boundary": {"method": "r²SCAN", "crystal": "bcc", "sigma": 3, "disorientation_deg": 60.0, "energy_J_m2": 0.627, "excess_volume_A": 0.07, "work_of_separation_J_m2": 5.64, "roomiest_hole_radius_A": 1.95, "roomiest_hole_radius_in_the_bulk_A": 1.76, "repeat_in_coincidence_cells": 1, "found_by": "A search of 3,682 trials on interatomic potentials, ranked by the learned PET-MAD, varied the grains' slide, the boundary's number of atoms and its repeat, at the crystal's composition. r²SCAN relaxed the lowest candidates, and this is the lowest of those that ended soundly, or the simplest that ties with it."}, "in_the_perfect_crystal": [{"form": "in place of Mo", "r²SCAN": {"site_without_the_guest": {"neighbours": "14 Mo at a mean 2.91 Å", "Voronoi_volume_A3": 15.6}, "guest_to_neighbours_A": {"Mo": [2.76, 2.76, 2.76, 2.76, 2.76, 2.76, 2.76, 2.76, 3.11, 3.11, 3.11, 3.11, 3.11, 3.11]}, "guest_Voronoi_volume_A3": 15.9, "largest_move_of_the_host_A": 0.04, "guest_Bader_charge_e": -1.39}}], "at_the_boundary": [{"form": "in place of Mo, 1.4 Å from the plane", "such_places_per_nm2": 16.45, "r²SCAN": {"site_without_the_guest": {"neighbours": "13 Mo at a mean 2.89 Å", "Voronoi_volume_A3": 15.9}, "guest_to_neighbours_A": {"Mo": [2.69, 2.7, 2.7, 2.7, 2.73, 2.79, 2.84, 2.84, 3.03, 3.09, 3.09, 3.1, 3.11]}, "guest_Voronoi_volume_A3": 15.9, "largest_move_of_the_host_A": 0.08, "guest_Bader_charge_e": -1.37, "segregation_energy_eV": -0.57}}, {"form": "in place of Mo, on the plane (the roomiest site)", "such_places_per_nm2": 8.22, "r²SCAN": {"site_without_the_guest": {"neighbours": "14 Mo at a mean 2.94 Å", "Voronoi_volume_A3": 16.2}, "guest_to_neighbours_A": {"Mo": [2.73, 2.73, 2.74, 2.78, 2.78, 2.78, 2.79, 2.82, 3.1, 3.1, 3.1, 3.11, 3.21, 3.22]}, "guest_Voronoi_volume_A3": 16.2, "largest_move_of_the_host_A": 0.09, "guest_Bader_charge_e": -1.37, "segregation_energy_eV": -0.56}}, {"form": "in place of Mo, 2.6 Å from the plane (the tightest site)", "such_places_per_nm2": 16.45, "r²SCAN": {"site_without_the_guest": {"neighbours": "14 Mo at a mean 2.91 Å", "Voronoi_volume_A3": 15.6}, "guest_to_neighbours_A": {"Mo": [2.73, 2.74, 2.74, 2.76, 2.77, 2.77, 2.78, 2.79, 3.07, 3.07, 3.1, 3.12, 3.12, 3.17]}, "guest_Voronoi_volume_A3": 15.9, "largest_move_of_the_host_A": 0.05, "guest_Bader_charge_e": -1.38, "segregation_energy_eV": -0.18}}], "lowest_form": {"segregation_energy_eV": {"r²SCAN": -0.57, "PBEsol": -0.56, "RPBE": -0.54}, "agreement": "The methods agree on the sign. In r²SCAN, PBEsol and RPBE the boundary binds the guest. They span 0.03 eV, or 5% of the largest."}, "cohesion": {"method": "The cell is parted at the weakest cut that was found for the clean boundary (others may be as weak) by 13 Å of vacuum, with a dipole correction, and relaxed. The change in the work of separation is the guest's energy on the faces less that in its lowest form at the boundary (Rice and Wang's measure), so a positive one strengthens it and a negative one embrittles it. This is ideal brittle parting, with no plasticity, and it matters only as far as the guest gathers there. r²SCAN relaxed 2 of the potential's forms on the faces.", "lab_check": "This sort passed its lab check, of the sign of a guest's effect on cohesion in metals. Most of those measurements are loose, and the size of the change is unchecked.", "with_the_guest_in_its_lowest_form_on_or_just_under_either_face": {"form": "in place of Mo, in the outermost plane of a face", "r²SCAN": {"site_without_the_guest": {"neighbours": "8 Mo at a mean 2.80 Å"}, "guest_to_neighbours_A": {"Mo": [2.49, 2.63, 2.63, 2.74, 2.74, 2.95, 2.99, 2.99]}, "largest_move_of_the_host_A": 0.11, "guest_Bader_charge_e": -1.25, "change_in_work_function_eV": 0.14, "segregation_energy_eV": -0.92}, "change_in_work_of_separation_eV_per_guest": {"r²SCAN": -0.34, "PBEsol": -0.27, "RPBE": -0.36}, "at_this_coverage": {"r²SCAN": {"J_m2": -0.07, "percent_of_the_clean_work": -1.3}}, "agreement": "The methods agree on the sign. In r²SCAN, PBEsol and RPBE it lowers the work of separation of the boundary. They span 0.09 eV, or 25% of the largest."}, "with_the_guest_left_where_that_cut_finds_it": "the same form"}, "structure": {"about": "The lowest form at the boundary, relaxed in r²SCAN, in Å, from the guest outwards. The boundary is normal to z.", "cell": [[8.912, 0.0, 0.0], [4.456, 8.186, 0.0], [0.0, 0.0, 25.87]], "atoms": "Ir 0.00 0.00 0.00; Mo 0.00 -0.12 2.69; Mo -2.25 0.88 -1.21; Mo 2.25 0.88 -1.21; Mo 0.00 -0.96 -2.53; Mo 0.00 2.73 0.06; Mo 0.00 -2.78 0.07; Mo -2.23 -1.04 1.43; Mo 2.23 -1.04 1.43; Mo 0.00 1.76 -2.47; Mo 2.18 1.71 1.37; Mo -2.18 1.71 1.37; Mo -2.19 -1.85 -1.19; Mo 2.19 -1.85 -1.19; Mo 0.00 2.64 2.77; Mo 0.00 -2.84 2.77; Mo -2.22 -0.05 -3.77; Mo 2.23 -0.05 -3.77; Mo -2.22 3.59 -1.20; Mo 2.23 3.59 -1.20; Mo 0.00 -3.68 -2.48; Mo -4.46 -0.04 0.03; Mo 2.23 -3.74 1.41; Mo -2.23 -3.74 1.41; Mo -2.21 0.80 4.00; Mo 2.22 0.80 4.00; Mo -2.23 -1.92 4.00; Mo 2.23 -1.92 4.00; Mo -2.22 2.68 -3.77; Mo 2.23 2.68 -3.77; Mo 0.00 0.86 -5.06; Mo -2.23 -2.78 -3.77; Mo -4.45 -0.94 -2.49; Mo 2.23 -2.78 -3.77; Mo 4.46 2.68 0.06; Mo -4.46 -0.10 2.73; Mo -4.46 -2.73 0.06; Mo 0.00 -1.01 5.30; Mo 0.00 -1.88 -5.07; Mo 4.46 1.79 -2.51; Mo 0.00 1.71 5.28; Mo -2.23 3.52 4.01; Mo 2.23 3.52 4.01; Mo 4.46 2.61 2.75; Mo -4.46 -2.84 2.76; Mo 0.00 3.58 -5.05; Mo -4.45 -3.66 -2.48; Mo 0.00 -3.74 5.30; Mo 4.46 0.85 -5.06; Mo -2.22 -0.97 -6.35; Mo 2.23 -0.97 -6.35; Mo -2.22 -0.10 6.57; Mo 2.23 -0.10 6.57; Mo -2.22 1.76 -6.35; Mo 2.23 1.76 -6.35; Mo -4.45 -1.00 5.29; Mo -4.45 -1.88 -5.06; Mo 4.46 1.72 5.29; Mo -2.22 2.63 6.57; Mo 2.23 2.63 6.58; Mo -2.23 -2.83 6.57; Mo 2.23 -2.83 6.57; Mo 0.01 -0.07 -7.64; Mo 4.46 3.59 -5.07; Mo -2.22 -3.70 -6.35; Mo 2.23 -3.70 -6.35; Mo -4.45 -3.73 5.30; Mo 0.00 0.82 7.86; Mo 0.01 2.66 -7.64; Mo 0.00 -1.91 7.86; Mo 0.00 -2.80 -7.64; Mo 0.00 3.54 7.86; Mo -4.45 -0.07 -7.64; Mo 4.46 0.82 7.86; Mo 4.46 2.65 -7.64; Mo -2.22 0.85 -8.92; Mo -4.45 -1.91 7.86; Mo 2.23 0.85 -8.92; Mo -4.45 -2.80 -7.63; Mo -2.22 -1.88 -8.92; Mo 2.24 -1.88 -8.92; Mo -2.22 -1.00 9.15; Mo 2.23 -1.00 9.15; Mo -2.22 1.73 9.15; Mo 2.23 1.73 9.15; Mo 4.46 3.54 7.86; Mo -2.22 3.58 -8.92; Mo 2.23 3.58 -8.92; Mo -2.22 -3.73 9.15; Mo 2.23 -3.73 9.15; Mo 0.01 -0.99 -10.18; Mo 0.01 1.74 -10.18; Mo 0.01 -0.09 10.43; Mo 0.01 2.64 10.44; Mo 0.01 -2.82 10.43; Mo 0.01 -3.72 -10.18; Mo -4.45 -0.99 -10.18; Mo 4.46 1.74 -10.18; Mo -4.45 -0.09 10.44; Mo 4.46 2.63 10.43; Mo -4.45 -2.82 10.43; Mo -4.45 -3.72 -10.18; Mo -2.22 -0.06 -11.54; Mo 2.24 -0.06 -11.54; Mo -2.22 0.83 11.72; Mo 2.23 0.84 11.72; Mo -2.22 2.67 -11.54; Mo 2.24 2.67 -11.54; Mo -2.22 -2.79 -11.54; Mo 2.24 -2.79 -11.54; Mo -2.22 -1.89 11.72; Mo 2.23 -1.89 11.72; Mo -2.22 3.56 11.72; Mo 2.24 3.56 11.72; Mo 0.01 -0.99 -12.89; Mo 0.01 1.74 -12.89; Mo 0.01 -3.72 -12.89; Mo -4.45 -0.99 -12.89; Mo 4.46 1.74 -12.89; Mo -4.45 -3.72 -12.89"}, "run_times": ["relaxations with the learned potential PET-MAD, which propose the guest's sites, 3 runs (120 to 128 atoms): 78 to 113 s each on 16 vCPUs (AMD EPYC, Intel Xeon).", "r²SCAN relaxation, 6 runs (120 to 129 atoms): 215 to 886 s each on 8 vCPUs (AMD EPYC, AMD EPYC 9755, Intel Xeon).", "r²SCAN single point, with a search for lower electronic states, in the DFT code, 5 runs (120 to 128 atoms): 343 to 1,003 s each on 16 vCPUs (AMD EPYC, Intel Xeon).", "PBEsol stresses of the perfect crystal, for its lattice, in the DFT code (1 atoms): 5 s on 16 vCPUs (AMD EPYC).", "PBEsol single point, with a search for lower electronic states, in the DFT code, 2 runs (120 to 128 atoms): 254 to 445 s each on 16 vCPUs (AMD EPYC, Intel Xeon).", "PBEsol single point, with a search for lower electronic states, in the DFT code, 4 runs (120 to 128 atoms): 20 to 29 s each on one H100.", "RPBE stresses of the perfect crystal, for its lattice, in the DFT code (1 atoms): 4 s on 16 vCPUs (AMD EPYC).", "RPBE single point, with a search for lower electronic states, in the DFT code, 2 runs (120 to 128 atoms): 354 to 450 s each on 16 vCPUs (Intel Xeon).", "RPBE single point, with a search for lower electronic states, in the DFT code, 4 runs (120 to 128 atoms): 15 to 44 s each on one H100.", "r²SCAN relaxation, in which at least one calculation stopped for want of memory, 3 runs: 384 to 1,562 s each on 8 vCPUs (AMD EPYC, Intel Xeon).", "r²SCAN relaxation, 6 runs (120 atoms): 257 to 615 s each on 16 vCPUs (AMD EPYC, Intel Xeon).", "r²SCAN single point, with a search for lower electronic states, in the DFT code, 2 runs (120 atoms): 46 to 80 s each on one H200.", "r²SCAN relaxation (120 atoms): 17 s on one H200.", "r²SCAN single point, with a search for lower electronic states, in the DFT code, in which at least one calculation stopped for want of memory: 161 s on 16 vCPUs (AMD EPYC).", "r²SCAN single point, with a search for lower electronic states, in the DFT code (120 atoms): 2,536 s on 32 vCPUs (Intel Xeon)."]}